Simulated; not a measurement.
{"reaction": "RuOF4 + SiF2 → RuO(SiF3)F3", "what": "Insertion in the gas: SiF2 inserts into the Ru–F bond.", "about": "One reaction of two uncharged molecules in the gas. The first is a precursor for atomic layer or chemical vapour deposition, a fragment of one or the product of its earlier exchanges, and the other a co-reactant, etchant, by-product or radical that it may meet. Such reactions run where doses overlap, and are only analogues of those on a surface. The reaction was listed by rule, so the same pair may react faster in another way, and its molecules may never have been made. Each is taken as a monomer, though some, such as BH3 and many of Al's, dimerise. Formulas show which atoms are joined, and no multiple bonds.", "method": {"program": "PySCF 2.15.1, in Gaussian basis sets with density fitting. Elements beyond Kr have scalar-relativistic core potentials, and lighter ones no relativity.", "search": "The learned potential OrbMol-v2 searched each molecule's shapes, conformers and spins. It sought the path from random guesses with the bonds half made, and by drawing the free molecules together, and followed each saddle down on both sides. Isomers of one complex are taken to interconvert freely.", "structures": "The lowest few forms of each molecule and the lowest path's saddles were relaxed in ωB97X-D3(BJ), in def2-TZVP with def2-SVP on C and H. So were that path's intermediates, and the reactants' complex and the deepest one where the potential binds them by over 34 kJ/mol, in one whole spin. That functional also gave the harmonic vibrations (by finite differences), the dipoles, the Mayer bond orders and the Hirshfeld charges, whose free atoms are spherical, spin-restricted Hartree–Fock ones. A structure that is marked as repeated is ωB97X-V's instead, as are its vibrations.", "energies": "Single points on those structures in def2-TZVPD, with no counterpoise correction. ωB97M-V is the main method, and each molecule has the spin that is lowest in it. Open shells are unrestricted, and so is a singlet saddle, pair's complex or molecule with a partly filled d shell, where ωB97X-D3(BJ) finds that lower. Those states were tested for stability only in that functional, from which the others start. The d⁰ molecules of Cr, Ru and Os were tested too, unless a doubt says otherwise, but are taken as open shells only where all four functionals prefer that by 8 kJ/mol or more, since exact exchange favours it. Other singlet molecules are restricted and untested. r²SCAN has no exact exchange, and usually puts barriers too low. Spin–orbit coupling is left out, but for the levels of free O, OH and halogen atoms, which are from separate first-order PBE0 runs in our DFT code.", "CCSD(T)": "On restricted Hartree–Fock orbitals with a frozen core, in def2-TZVPP, plus MP2's change on going to def2-QZVPP. It isn't extrapolated to a complete basis. Transition metals' outer s and p shells, and the d shells of Ga to Br and In to I, are correlated in these valence bases with no counterpoise correction, which overbinds their saddles and complexes (by up to 26 kJ/mol, or 39%, in a few tests in MP2).", "thermal_terms": "Ideal gases at 1 bar, of rigid rotors with unscaled harmonic vibrations, each in one conformer. The entropy of modes under about 100 cm⁻¹ is damped by Grimme's formula. All the methods share these terms.", "rates": "Transition-state theory from the free reactants over each saddle, with Eckart's tunnelling. That is in series with their meeting, as hard spheres 5 Å across, and with the products' parting, by detailed balance with such a meeting (or for a single product, with its falling apart at kT/h). They're forward rates, in the limit of high pressure, with any complex in a steady state. An error of 10 kJ/mol changes one eightfold at 300 °C. The shared entropies' error can be tenfold too, and isn't in the spread."}, "known_errors": ["Against measurements on small molecules, ωB97M-V missed three of our five marks. Its reaction enthalpies are off by 7 kJ/mol on average (8%) in 27 cases with no transition metal, which passed, and by 20 (24%) in 14 with one, which missed. Its 16 rates of abstraction are off threefold on average, which passed. Its 12 other rates are off twentyfold, and their changes between like cases by 106%, which missed. The worst are its only two of transition metals: Ti(NMe2)4 with NH3 is ten million times too slow, for no known reason, and Fe(CO)4 with H2, which changes spin, 20,000 times too fast. Its 20 activation energies are off by 7 kJ/mol (42%), which missed. In that order CCSD(T), which lacks that Ti case, is off by 6%, 16%, elevenfold, eightfold and 21%. Four more cases have no calculated rate. Nearly all the rates are of silanes and germanes, and none is of Mo, W, Ru, Rh or Ir, nor of an exchange between centres, a silylation, an addition to an oxo or a transfer of O.", "In 47 random cases with a rate, most of them small, a separate search from other random starts gave one over ten times higher in 1 (2%), by 300,000 times, and over ten times lower in 2.", "DFT refines only the potential's lowest saddle for a stage, unless that fails. "], "molecules": {"RuOF4": {"spin": "singlet", "other_spins_over_it_kJ_mol": {"triplet": {"ωB97M-V": 39.7, "PW6B95-D3(BJ)": 29.9, "PBE0-D3(BJ)": 22.1, "r²SCAN-D4": 12.0}}, "reacting_bonds": ["Ru–F 1.83 Å, order 0.83"], "charges_e": ["Ru +1.00"], "dipole_D": 2.36, "symmetry_number": 4}, "SiF2": {"spin": "singlet", "dipole_D": 1.09, "symmetry_number": 2}, "RuO(SiF3)F3": {"spin": "singlet", "reacting_bonds": ["Ru–Si 2.39 Å, order 0.83", "Si–F 1.57 Å, order 1.23"], "charges_e": ["Ru +0.79", "Si +0.53"], "dipole_D": 2.59, "symmetry_number": 1}}, "the_parted_bond_in_the_product": "Ru–F 3.27 Å, order 0.00", "reaction_enthalpy_at_298_K_kJ_mol": {"ωB97M-V": -352.1, "PW6B95-D3(BJ)": -351.5, "PBE0-D3(BJ)": -356.4, "r²SCAN-D4": -351.0, "CCSD(T)": -366.2, "range": "15.2 kJ/mol, 4% of their mean size", "signs": "agree"}, "of_which_zero_point_kJ_mol": 7.2, "reaction_entropy_at_298_K_J_mol_K": -153.5, "ωB97M-V_reaction_free_energy_at_1_bar_kJ_mol": {"100 °C": -294.0, "200 °C": -277.7, "300 °C": -261.5, "400 °C": -245.3}, "paths": [{"whole_spin": "singlet", "tries": 192, "path": "The lowest found. A lower one may exist.", "stages": [{"repeated": "So it was repeated in ωB97X-V, which gave any structure and vibrations here.", "saddle_between": "the reactants' complex and the product, by descents in DFT", "imaginary_mode_cm-1": "108i", "enthalpy_over_the_free_reactants_at_298_K_kJ_mol": {"ωB97M-V": 0.0, "PW6B95-D3(BJ)": -6.6, "PBE0-D3(BJ)": -8.1, "r²SCAN-D4": -15.2, "CCSD(T)": -5.3, "range": "15.2 kJ/mol, of values near zero", "signs": "too near zero to tell"}, "of_which_zero_point_kJ_mol": 1.9, "entropy_at_298_K_J_mol_K": -153.4, "parting": ["Ru–F 1.89 Å, order 0.71"], "forming": ["Ru–Si 2.85 Å, order 0.45", "Si–F 2.57 Å, order 0.08"], "charge_on_the_first_reactants_atoms_e": -0.07, "structure_Å": "Ru 0.00 0.00 0.00; F 0.18 0.66 -1.76; F -1.36 1.23 0.23; F -0.90 -1.00 1.23; F 0.60 -1.62 -0.65; O 1.26 0.65 0.70; F -3.00 0.26 -2.55; Si -1.95 -0.75 -1.93; F -1.65 -1.73 -3.14"}]}], "rates": {"°C": [100, 200, 300, 400], "log10_rate_constant_cm3_per_molecule_and_s": {"ωB97M-V": [-14.5, -14.4, -14.3, -14.3], "PW6B95-D3(BJ)": [-13.6, -13.7, -13.7, -13.8], "PBE0-D3(BJ)": [-13.4, -13.5, -13.6, -13.6], "r²SCAN-D4": [-12.4, -12.8, -13.0, -13.1], "CCSD(T)": [-13.8, -13.8, -13.9, -13.8], "range": [2.1, 1.6, 1.3, 1.2]}, "ωB97M-V_log10_chance_per_collision": [-5.0, -5.0, -4.9, -4.9], "ωB97M-V_limited_at_300_°C_by": "a saddle", "ωB97M-V_tunnelling_factor_at_the_highest_saddle": [1.0, 1.0, 1.0, 1.0]}, "doubts": ["A single product has to lose its energy in collisions, so at a reactor's low pressure the rate can be far lower, or the product may fall apart in another way.", "Some of these results are doubtful; see the notes after them."], "notes_on_the_results": {"doubts": ["In ωB97X-D3(BJ) RuO(SiF3)F3 has a singlet form at least 181 kJ/mol lower, in which a new F–Si bond has formed and a ligand has left the Ru, so it may not last.", "Its highest saddle lies below the free reactants in electronic energy, where transition-state theory overstates the rate. No barrier was sought on the way into the complex before it."]}, "run_times": ["search over shapes, conformers and spins, with the learned potential OrbMol-v2, 3 runs (3 to 9 atoms): 10 to 29 s each on 4 vCPUs (AMD EPYC).", "ωB97X-D3(BJ) relaxations and vibrations, and single points in four functionals, in PySCF, 2 runs (6 to 9 atoms): 1,418 to 3,253 s each on 16 vCPUs (AMD EPYC).", "ωB97X-D3(BJ) relaxations and vibrations, and single points in four functionals, in PySCF (3 atoms): 40 s on 4 vCPUs (AMD EPYC).", "search for a reaction's path, with the learned potential OrbMol-v2, 2 runs (9 atoms): 189 to 261 s each on 16 vCPUs (AMD EPYC).", "ωB97X-D3(BJ) saddle search and vibrations, and single points in four functionals, in PySCF (9 atoms): 6,094 s on 16 vCPUs (AMD EPYC).", "ωB97X-V saddle search and vibrations, and single points in four functionals, in PySCF (9 atoms): 2,166 s on 32 vCPUs (AMD EPYC).", "CCSD(T) in a triple-zeta basis, and MP2 in that and a quadruple-zeta one, in PySCF, 2 runs (9 atoms): 2,413 to 2,780 s each on 16 vCPUs (AMD EPYC).", "CCSD(T) in a triple-zeta basis, and MP2 in that and a quadruple-zeta one, in PySCF (6 atoms): 455 s on 8 vCPUs (Intel Xeon).", "CCSD(T) in a triple-zeta basis, and MP2 in that and a quadruple-zeta one, in PySCF (3 atoms): 43 s on 4 vCPUs (AMD EPYC)."]}